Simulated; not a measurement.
{"property": "how strain changes a point defect's energies", "host": "β-Si3N4", "formula": "Si3N4", "defect": "Si on a site of N paired with an interstitial H", "symbol": "Si_N–H_i", "method": "Plane-wave PAW DFT, in a supercell of 168 sites with one k-point away from Γ, Gaussian smearing of 0.01 eV and no symmetry, at 0 K and without vibrations, dispersion or spin–orbit coupling. Each charge starts from its own lowest site, structure and spin, which a search of many sites, rebonded shapes and random moves had found in r²SCAN and HSE06, without strain and with an older build. HSE06 relaxed the atoms to 0.005 eV/Å without strain, and to 0.01 at each strain of the series. DD-r²SCAN and r²SCAN each moved the atoms again, without strain. Each method has its own lattice and elastic constants, and its cutoff's middle is 510 eV in HSE06, 570 eV in DD-r²SCAN and 570 eV in r²SCAN. DD-r²SCAN is a dielectric-dependent global hybrid on r²SCAN, whose 24.8% of exact exchange is the inverse of r²SCAN's optical permittivity. Each relaxed cell was searched for lower electronic states. A strained one starts from the unstrained structure and magnetic order, so another form may come lower under strain. Dipoles come from the stress less the perfect supercell's, averaged over the defect's own symmetry. Charged formation energies have Kumagai and Oba's correction, with r²SCAN's static permittivity and its slope in the strain. Their dipoles take the band edge's own slope, in place of the program's estimated offset.", "known_error": "Against measurements, and as a share of their mean size, HSE06 missed the volumes of 12 dopants in Si, Ge, GaAs and diamond by 20% on average, the pressure shifts of 16 levels in Si, Ge, GaAs and InP by 19%, and the traceless dipoles of 6 defects in Si and diamond by 26%, with every clear sign right. Most of those levels' shifts are largely the band's own. No other host was checked, and so no oxide or nitride.", "definitions": "Strain and stress are positive in tension. The conventional cell's a lies along x and its b in the plane of x and y, and tensors are listed as xx, yy, zz, yz, xz and xy. The elastic dipole is minus the formation energy's slope in the strain, with the atoms' chemical potentials fixed. The relaxation volume is that energy's slope in the pressure, where 1 Å³ is 6.24 meV/GPa. It's the crystal's change of volume at a fixed number of sites. An atom's listed neighbours are only its nearest, and may leave out bonds that are over about a tenth longer. A charged defect's values depend on where its electrons go, and have the Fermi level tied to the valence band's top unless they name the conduction band. Where a strain splits either edge, dipoles and slopes take its mean, while the series takes the highest valence state and the lowest conduction one. Under biaxial strain the crystal is a film on the named plane with a free face, and under uniaxial stress a bar along the named direction with free sides, both by linear elasticity. Slopes are for the printed orientation under each equivalent plane or direction. The series takes at each sign the one that lowers the energy most, as if the defect could turn. Each charge is oriented and turned by itself, so the difference of two charges' printed slopes needn't be a level's. The values hold only for the printed form and its copies under the host's symmetry. Any form on an unlike site or along an unlike bond wasn't strained, though it can lie close in energy and have slopes of the other sign.", "notes": ["At the charge +2: In the search this pair lay above its separated parts at every Fermi level, so it isn't bound, and would last only while they can't move.", "At the charge -2: In the search this pair lay above its separated parts at every Fermi level, so it isn't bound, and would last only while they can't move."], "host_crystal": {"space_group": "P6_3/m", "a_b_c_Å": {"HSE06": [7.598, 7.598, 2.903], "DD-r²SCAN": [7.566, 7.566, 2.892], "r²SCAN": [7.605, 7.605, 2.906]}, "volume_per_atom_Å3": {"HSE06": 10.36, "DD-r²SCAN": 10.24, "r²SCAN": 10.4}, "bulk_modulus_GPa": {"HSE06": 257, "DD-r²SCAN": 269, "r²SCAN": 254}, "elastic_constants_in_HSE06_GPa": {"C11": 439, "C12": 199, "C13": 116, "C33": 571, "C44": 109, "C66": 120}, "band_gap_eV": {"HSE06": 5.78, "DD-r²SCAN": 7.01, "r²SCAN": 4.99}, "gap_under_pressure_meV_per_GPa": {"HSE06": 13.8, "DD-r²SCAN": 14.1, "r²SCAN": 14.4}, "dipole_to_add_per_unit_charge_for_the_conduction_band_in_HSE06_eV": [-4.3, -4.3, 21.1, 0.0, 0.0, 0.0]}, "states": [{"charge": 2, "net_spin_μB": 0, "structure_in_HSE06": {"point_group_within_0.1_Å": "3", "in_words": "One H lies between the sites, with 1 N at 1.03 Å. One Si has 1 N at 1.89 Å, 3 Si at 2.19 Å and 1 H at 2.24 Å, and lies 0.62 Å from a site of N, which in the perfect crystal has 3 neighbours at a mean 1.73 Å. The host's other largest moves are Si by 0.40 Å, Si by 0.39 Å, Si by 0.39 Å and N by 0.39 Å.", "nearest_atoms_Å": ["H 0.00 0.00 -1.12", "Si 0.00 0.00 1.12", "N 0.00 0.00 -2.15", "N 0.00 0.00 3.01", "Si -0.20 -2.11 0.54", "Si -1.73 1.22 0.54", "Si 1.92 0.89 0.54"]}, "Bader_charges_and_volumes_in_HSE06": "H +0.37 e and 2.3 Å³; Si +1.98 e and 7.7 Å³; the perfect host's N -2.39 e and 15.7 Å³; the perfect host's Si +3.19 e and 3.2 Å³", "elastic_dipole_eV": {"HSE06": [38.7, 38.7, 7.3, 0.0, 0.0, 0.0], "DD-r²SCAN": [40.1, 40.1, 7.5, 0.0, 0.0, 0.0], "r²SCAN": [38.7, 38.7, 7.3, 0.0, 0.0, 0.0]}, "relaxation_volume_Å3": {"HSE06": 18.1, "DD-r²SCAN": 17.9, "r²SCAN": 18.3}, "relaxation_volume_with_the_Fermi_level_at_the_conduction_band_Å3": {"HSE06": 22.5, "DD-r²SCAN": 22.4, "r²SCAN": 22.9}, "slopes_of_the_formation_energy": {"meV_per_%_of_biaxial_strain": {"(0 0 1)": {"HSE06": -744, "DD-r²SCAN": -772, "r²SCAN": -744}}, "meV_per_%_of_strain_under_uniaxial_stress": {"[1 0 0], [1 1 0], [0 1 0]": {"HSE06": -214, "DD-r²SCAN": -222, "r²SCAN": -215}}}}, {"charge": 0, "net_spin_μB": 0, "structure_in_HSE06": {"point_group_within_0.1_Å": "m", "in_words": "One H lies between the sites, with 1 Si at 1.48 Å. One Si has 1 H at 1.48 Å and 3 Si at 2.12 to 2.14 Å, and lies 0.58 Å from a site of N, which in the perfect crystal has 3 neighbours at a mean 1.73 Å. The host's other largest moves are Si by 0.52 Å.", "nearest_atoms_Å": ["Si -0.74 -0.01 0.00", "H 0.74 0.01 0.00", "Si -1.17 -2.09 0.00", "Si -1.33 1.22 -1.66", "Si -1.33 1.22 1.66"]}, "Bader_charges_and_volumes_in_HSE06": "H -0.64 e and 9.1 Å³; Si +2.15 e and 7.1 Å³", "elastic_dipole_eV": {"HSE06": [13.5, 32.1, 27.9, 0.0, 0.0, 3.7], "DD-r²SCAN": [13.8, 34.1, 29.1, 0.0, 0.0, 3.9], "r²SCAN": [13.3, 32.9, 28.0, 0.0, 0.0, 3.7]}, "relaxation_volume_Å3": {"HSE06": 15.2, "DD-r²SCAN": 15.2, "r²SCAN": 15.5}, "slopes_of_the_formation_energy": {"meV_per_%_of_biaxial_strain": {"(0 0 1)": {"HSE06": -342, "DD-r²SCAN": -363, "r²SCAN": -351}}, "meV_per_%_of_strain_under_uniaxial_stress": {"[1 0 0]": {"HSE06": 34, "DD-r²SCAN": 40, "r²SCAN": 38}, "[1 1 0]": {"HSE06": -211, "DD-r²SCAN": -225, "r²SCAN": -216}, "[0 1 0]": {"HSE06": -119, "DD-r²SCAN": -129, "r²SCAN": -126}}}}, {"charge": -2, "net_spin_μB": 0, "structure_in_HSE06": {"point_group_within_0.1_Å": "m", "in_words": "One H lies between the sites, with 1 Si at 1.56 Å. One Si lies between the sites, with 3 Si at 2.15 to 2.20 Å. A site of N, which in the perfect crystal has 3 neighbours at a mean 1.73 Å, is empty, with 2 Si at 1.78 Å and 1 Si at 1.99 Å from its middle. The host's other largest moves are N by 0.33 Å and N by 0.33 Å.", "nearest_atoms_Å": ["Si 1.33 -0.02 0.00", "H -1.40 -0.06 0.00", "Si -2.55 -1.10 0.00", "Si 0.12 1.05 -1.48", "Si 0.12 1.06 1.49", "Si 0.27 -1.90 0.00", "N 1.03 -2.40 1.54", "N 1.03 -2.40 -1.55"]}, "elastic_dipole_eV": {"HSE06": [0.8, 29.4, 29.1, 0.0, 0.0, 5.2], "DD-r²SCAN": [0.9, 31.8, 30.7, 0.0, 0.0, 5.3], "r²SCAN": [1.3, 30.7, 29.3, 0.0, 0.0, 4.8]}, "relaxation_volume_Å3": {"HSE06": 12.1, "DD-r²SCAN": 12.4, "r²SCAN": 12.7}, "relaxation_volume_with_the_Fermi_level_at_the_conduction_band_Å3": {"HSE06": 7.7, "DD-r²SCAN": 7.9, "r²SCAN": 8.1}, "slopes_of_the_formation_energy": {"meV_per_%_of_biaxial_strain": {"(0 0 1)": {"HSE06": -184, "DD-r²SCAN": -203, "r²SCAN": -203}}, "meV_per_%_of_strain_under_uniaxial_stress": {"[1 0 0]": {"HSE06": 151, "DD-r²SCAN": 162, "r²SCAN": 150}, "[1 1 0]": {"HSE06": -219, "DD-r²SCAN": -234, "r²SCAN": -222}, "[0 1 0]": {"HSE06": -91, "DD-r²SCAN": -103, "r²SCAN": -104}}}}], "levels": [{"transition": "(+2/0)", "notes": ["These charges' lowest forms are different centres, on unlike sites. So this level and its shifts hold only if the defect can move from one to the other."], "above_the_valence_band_eV": {"HSE06": 1.77, "DD-r²SCAN": 2.25, "r²SCAN": 1.09}, "growth_of_its_distance_from_the_valence_band_meV_per_GPa": {"HSE06": -9, "DD-r²SCAN": -8, "r²SCAN": -9}, "growth_of_its_distance_from_the_conduction_band_meV_per_GPa": {"HSE06": 23, "DD-r²SCAN": 22, "r²SCAN": 23}}, {"transition": "(0/-2)", "above_the_valence_band_eV": {"HSE06": 4.48, "DD-r²SCAN": 5.15, "r²SCAN": 3.86}, "growth_of_its_distance_from_the_valence_band_meV_per_GPa": {"HSE06": -10, "DD-r²SCAN": -9, "r²SCAN": -9}, "growth_of_its_distance_from_the_conduction_band_meV_per_GPa": {"HSE06": 23, "DD-r²SCAN": 23, "r²SCAN": 23}}], "agreement_of_the_methods": "Each of the defect's volumes and slopes has 3 methods. Of the 19 that aren't close to zero, they agree on every sign, and their range is a median 6% of the largest size. They agree on the order of the charges' volumes.", "series_in_HSE06": {"hydrostatic_pressure": {"volume_change_%": [-1.5, 0.0, 1.5], "pressure_GPa": [3.96, 0.0, -3.74], "band_gap_eV": [5.837, 5.784, 5.731], "charge_+2": {"change_in_formation_energy_meV": [436, 0, -434], "the_same_at_the_conduction_band_meV": [543, 0, -540], "mean_distance_from_H_to_its_1_nearest_N_Å": [1.032, 1.031, 1.031], "mean_distance_from_Si_to_its_1_nearest_N_Å": [1.88, 1.886, 1.892]}, "charge_0": {"change_in_formation_energy_meV": [366, 0, -365], "mean_distance_from_H_to_its_1_nearest_Si_Å": [1.478, 1.48, 1.482], "mean_distance_from_Si_to_its_1_nearest_H_Å": [1.478, 1.48, 1.482]}, "charge_-2": {"change_in_formation_energy_meV": [280, 0, -298], "mean_distance_from_H_to_its_1_nearest_Si_Å": [1.568, 1.56, 1.554], "mean_distance_from_Si_to_its_3_nearest_Si_Å": [2.181, 2.183, 2.186]}, "(+2/0)_between_different_centres_above_the_valence_band_eV": [1.737, 1.772, 1.807], "(0/-2)_above_the_valence_band_eV": [4.438, 4.482, 4.515]}, "biaxial_strain_on_(0 0 1)": {"strain_%": [-2.0, -1.0, 0.0, 1.0, 2.0], "stress_GPa": [-12.24, -6.02, 0.0, 5.8, 11.34], "volume_change_per_unit_strain": 1.59, "band_gap_eV": [5.433, 5.61, 5.784, 5.918, 5.763], "rise_of_the_valence_top_beyond_its_mean_slope_meV": [2, 1, 0, 1, 4], "charge_+2": {"change_in_formation_energy_meV": [1440, 734, 0, -756, -1528], "the_same_at_the_conduction_band_meV": [738, 386, 0, -488, -1569], "mean_distance_from_H_to_its_1_nearest_N_Å": [1.031, 1.031, 1.031, 1.032, 1.031], "mean_distance_from_Si_to_its_1_nearest_N_Å": [1.879, 1.883, 1.886, 1.888, 1.889]}, "charge_0": {"change_in_formation_energy_meV": [676, 341, 0, -342, -684], "mean_distance_from_H_to_its_1_nearest_Si_Å": [1.476, 1.478, 1.48, 1.482, 1.483], "mean_distance_from_Si_to_its_1_nearest_H_Å": [1.476, 1.478, 1.48, 1.482, 1.483]}, "charge_-2": {"change_in_formation_energy_meV": [293, 164, 0, -197, -429], "mean_distance_from_H_to_its_1_nearest_Si_Å": [1.557, 1.561, 1.56, 1.557, 1.551], "mean_distance_from_Si_to_its_3_nearest_Si_Å": [2.174, 2.178, 2.183, 2.188, 2.194]}, "(+2/0)_between_different_centres_above_the_valence_band_eV": [1.39, 1.576, 1.772, 1.979, 2.194], "(0/-2)_above_the_valence_band_eV": [4.29, 4.393, 4.482, 4.554, 4.609]}, "uniaxial_stress_along_[1 0 0]_unless_another_is_named": {"strain_%": [-1.0, 0.0, 1.0], "stress_GPa": [-3.38, 0.0, 3.43], "volume_change_per_unit_strain": 0.46, "band_gap_eV": [5.732, 5.784, 5.831], "charge_+2": {"change_in_formation_energy_meV": [213, 0, -217], "the_same_at_the_conduction_band_meV": [109, 0, -123], "mean_distance_from_H_to_its_1_nearest_N_Å": [1.031, 1.031, 1.031], "mean_distance_from_Si_to_its_1_nearest_N_Å": [1.885, 1.886, 1.887]}, "charge_0": {"direction": ["[1 0 0]", null, "[1 1 0]"], "change_in_formation_energy_meV": [-36, 0, -210], "mean_distance_from_H_to_its_1_nearest_Si_Å": [1.478, 1.48, 1.479], "mean_distance_from_Si_to_its_1_nearest_H_Å": [1.478, 1.48, 1.479]}, "charge_-2": {"direction": ["[1 0 0]", null, "[1 1 0]"], "change_in_formation_energy_meV": [-158, 0, -219], "mean_distance_from_H_to_its_1_nearest_Si_Å": [1.56, 1.56, 1.567], "mean_distance_from_Si_to_its_3_nearest_Si_Å": [2.184, 2.183, 2.185]}, "(+2/0)_between_different_centres_above_the_valence_band_eV": [1.648, 1.772, 1.776], "(0/-2)_above_the_valence_band_eV": [4.42, 4.482, 4.477]}}, "run_times": ["HSE06 relaxation and search for lower states of the perfect supercell, in the DFT code (168 atoms): 25 s on one H200.", "HSE06 relaxation and search for lower states, in the DFT code, 3 runs (169 atoms): 24 s each on one H100.", "HSE06 relaxations and searches for lower states under strain of the perfect supercell, in the DFT code, 3 runs (168 atoms): 36 to 72 s each on one H200.", "HSE06 relaxations and searches for lower states under strain, in the DFT code, 3 runs (169 atoms): 148 to 197 s each on one H100.", "HSE06 relaxations and searches for lower states under strain of the perfect supercell, in the DFT code (168 atoms): 38 s on one H100.", "DD-r²SCAN relaxation and search for lower states of the perfect supercell, in the DFT code (168 atoms): 33 s on one H100.", "DD-r²SCAN relaxation and search for lower states, in the DFT code, 3 runs (169 atoms): 35 to 52 s each on one H100.", "r²SCAN relaxation and search for lower states of the perfect supercell, in the DFT code (168 atoms): 95 s on 8 vCPUs (AMD EPYC).", "r²SCAN relaxation and search for lower states, in the DFT code, 3 runs (169 atoms): 99 to 149 s each on 8 vCPUs (AMD EPYC, Intel Xeon)."]}